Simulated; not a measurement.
{"series": "Reactions with SiHCl3 in the gas: silylation, by its H–SiCl3, at a precursor's N(CH3)2", "what_changes": "the precursor, which may be a fragment of one or the product of its earlier exchanges, and may never have been made", "about": "These values are gathered from the members' own records, and the series may have further members that aren't given here. A pair of members is compared in the methods that have both. The methods disagree on it if two put it in opposite orders, each by more than any stated margin, and it's otherwise too close to tell if one is within that margin. Signs are counted likewise. A percentage is null where the mean size is within the margin. Agreement between methods doesn't show that they're right.", "quantities": [{"quantity": "the reaction's enthalpy at 298 K, in kJ/mol", "methods_and_checks": ["Single points in def2-TZVPD in PySCF, on ωB97X-D3(BJ) structures (or in a few cases ωB97X-V's) that the learned potential OrbMol-v2 proposed, with harmonic thermal terms. Each is one reaction of free molecules in the gas, which was listed by rule, and the pair may react faster in another way. Against measurements on small molecules, ωB97M-V missed three of our five marks. Its reaction enthalpies are off by 7 kJ/mol on average (8%) in 27 cases with no transition metal, which passed, and by 20 (24%) in 14 with one, which missed. Its 16 rates of abstraction are off threefold on average, which passed. Its 12 other rates are off twentyfold, and their changes between like cases by 106%, which missed. The worst are its only two of transition metals: Ti(NMe2)4 with NH3 is ten million times too slow, for no known reason, and Fe(CO)4 with H2, which changes spin, 20,000 times too fast. Its 20 activation energies are off by 7 kJ/mol (42%), which missed. In that order CCSD(T), which lacks that Ti case, is off by 6%, 16%, elevenfold, eightfold and 21%. Four more cases have no calculated rate. Nearly all the rates are of silanes and germanes, and none is of Mo, W, Ru, Rh or Ir, nor of an exchange between centres, a silylation, an addition to an oxo or a transfer of O."], "members": [{"member": "Hf(N(CH3)2)4 + SiHCl3 → Hf(N(CH3)2)3(SiCl3) + HN(CH3)2", "ωB97M-V": 46.4, "PW6B95-D3(BJ)": 34.6, "PBE0-D3(BJ)": 33.3, "r²SCAN-D4": 45.6}, {"member": "Mo(N(CH3)2)4 + SiHCl3 → Mo(N(CH3)2)3(SiCl3) + HN(CH3)2", "ωB97M-V": 10.7, "PW6B95-D3(BJ)": -1.7, "PBE0-D3(BJ)": -4.3, "r²SCAN-D4": 2.1}, {"member": "Nb((CH3)3CN)(N(CH3)2)3 + SiHCl3 → Nb((CH3)3CN)(N(CH3)2)2(SiCl3) + HN(CH3)2", "ωB97M-V": 32.7, "PW6B95-D3(BJ)": 25.8, "PBE0-D3(BJ)": 20.6, "r²SCAN-D4": 36.6}, {"member": "SiH3N(CH3)2 + SiHCl3 → SiH3SiCl3 + HN(CH3)2", "ωB97M-V": 50.0, "PW6B95-D3(BJ)": 41.2, "PBE0-D3(BJ)": 32.9, "r²SCAN-D4": 41.3}, {"member": "Ta((CH3)3CN)(N(CH3)2)3 + SiHCl3 → Ta((CH3)3CN)(N(CH3)2)2(SiCl3) + HN(CH3)2", "note": "Its own record has doubts.", "ωB97M-V": 45.8, "PW6B95-D3(BJ)": 38.1, "PBE0-D3(BJ)": 32.0, "r²SCAN-D4": 46.0}, {"member": "Ti(N(CH3)2)4 + SiHCl3 → Ti(N(CH3)2)3(SiCl3) + HN(CH3)2", "ωB97M-V": 35.5, "PW6B95-D3(BJ)": 26.5, "PBE0-D3(BJ)": 26.1, "r²SCAN-D4": 41.3}], "agreement": {"margin": 4.0, "all methods": {"on_each_member's_sign": {"agree": 5, "disagree": 1}, "on_each_pair's_order": {"agree": 10, "disagree": 2, "too_close_to_tell": 3}}, "PW6B95-D3(BJ) against ωB97M-V": {"on_each_member's_sign": {"agree": 5, "disagree": 0, "too_close_to_tell": 1}, "on_each_pair's_order": {"agree": 11, "disagree": 0, "too_close_to_tell": 4}, "mean_difference": -9.43, "mean_absolute_difference_as_percent_of_the_mean_size": 25.6, "mean_absolute_difference_in_changes_between_members_as_percent_of_their_mean_size": 16.1}, "PBE0-D3(BJ) against ωB97M-V": {"on_each_member's_sign": {"agree": 5, "disagree": 1}, "on_each_pair's_order": {"agree": 11, "disagree": 0, "too_close_to_tell": 4}, "mean_difference": -13.4, "mean_absolute_difference_as_percent_of_the_mean_size": 36.4, "mean_absolute_difference_in_changes_between_members_as_percent_of_their_mean_size": 19.3}, "r²SCAN-D4 against ωB97M-V": {"on_each_member's_sign": {"agree": 5, "disagree": 0, "too_close_to_tell": 1}, "on_each_pair's_order": {"agree": 10, "disagree": 1, "too_close_to_tell": 4}, "mean_difference": -1.37, "mean_absolute_difference_as_percent_of_the_mean_size": 12.7, "mean_absolute_difference_in_changes_between_members_as_percent_of_their_mean_size": 44.8}}}, {"quantity": "the enthalpy of the fastest path's highest saddle over the free reactants at 298 K, in kJ/mol", "methods_and_checks": ["Single points in def2-TZVPD in PySCF, on ωB97X-D3(BJ) structures (or in a few cases ωB97X-V's) that the learned potential OrbMol-v2 proposed, with harmonic thermal terms. Each is one reaction of free molecules in the gas, which was listed by rule, and the pair may react faster in another way. Against measurements on small molecules, ωB97M-V missed three of our five marks. Its reaction enthalpies are off by 7 kJ/mol on average (8%) in 27 cases with no transition metal, which passed, and by 20 (24%) in 14 with one, which missed. Its 16 rates of abstraction are off threefold on average, which passed. Its 12 other rates are off twentyfold, and their changes between like cases by 106%, which missed. The worst are its only two of transition metals: Ti(NMe2)4 with NH3 is ten million times too slow, for no known reason, and Fe(CO)4 with H2, which changes spin, 20,000 times too fast. Its 20 activation energies are off by 7 kJ/mol (42%), which missed. In that order CCSD(T), which lacks that Ti case, is off by 6%, 16%, elevenfold, eightfold and 21%. Four more cases have no calculated rate. Nearly all the rates are of silanes and germanes, and none is of Mo, W, Ru, Rh or Ir, nor of an exchange between centres, a silylation, an addition to an oxo or a transfer of O."], "members": [{"member": "Hf(N(CH3)2)4 + SiHCl3 → Hf(N(CH3)2)3(SiCl3) + HN(CH3)2", "ωB97M-V": 45.9, "PW6B95-D3(BJ)": 39.3, "PBE0-D3(BJ)": 26.7, "r²SCAN-D4": 32.3}, {"member": "Mo(N(CH3)2)4 + SiHCl3 → Mo(N(CH3)2)3(SiCl3) + HN(CH3)2", "ωB97M-V": 59.6, "PW6B95-D3(BJ)": 55.4, "PBE0-D3(BJ)": 60.3, "r²SCAN-D4": 76.8}, {"member": "SiH3N(CH3)2 + SiHCl3 → SiH3SiCl3 + HN(CH3)2", "ωB97M-V": 110.5, "PW6B95-D3(BJ)": 110.4, "PBE0-D3(BJ)": 109.0, "r²SCAN-D4": 121.4}, {"member": "Ta((CH3)3CN)(N(CH3)2)3 + SiHCl3 → Ta((CH3)3CN)(N(CH3)2)2(SiCl3) + HN(CH3)2", "note": "Its own record has doubts.", "ωB97M-V": 58.0, "PW6B95-D3(BJ)": 54.7, "PBE0-D3(BJ)": 36.1, "r²SCAN-D4": 43.1}], "agreement": {"margin": 4.0, "all methods": {"on_each_member's_sign": {"agree": 4, "disagree": 0}, "on_each_pair's_order": {"agree": 5, "disagree": 0, "too_close_to_tell": 1}}, "PW6B95-D3(BJ) against ωB97M-V": {"on_each_member's_sign": {"agree": 4, "disagree": 0}, "on_each_pair's_order": {"agree": 5, "disagree": 0, "too_close_to_tell": 1}, "mean_difference": -3.55, "mean_absolute_difference_as_percent_of_the_mean_size": 5.2, "mean_absolute_difference_in_changes_between_members_as_percent_of_their_mean_size": 10.4}, "PBE0-D3(BJ) against ωB97M-V": {"on_each_member's_sign": {"agree": 4, "disagree": 0}, "on_each_pair's_order": {"agree": 5, "disagree": 0, "too_close_to_tell": 1}, "mean_difference": -10.5, "mean_absolute_difference_as_percent_of_the_mean_size": 15.8, "mean_absolute_difference_in_changes_between_members_as_percent_of_their_mean_size": 43.8}, "r²SCAN-D4 against ωB97M-V": {"on_each_member's_sign": {"agree": 4, "disagree": 0}, "on_each_pair's_order": {"agree": 5, "disagree": 0, "too_close_to_tell": 1}, "mean_difference": -0.1, "mean_absolute_difference_as_percent_of_the_mean_size": 20.7, "mean_absolute_difference_in_changes_between_members_as_percent_of_their_mean_size": 61.8}}}]}